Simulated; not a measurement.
{"title": "C dissolved in CuAl₂, between its sites and at its vacancies", "series": ["C in intermetallic compounds, at vacancies", "C in intermetallic compounds, between the sites", "Light impurities in CuAl₂, at Al vacancies", "Light impurities in CuAl₂, at Cu vacancies", "Light impurities in CuAl₂, between the sites"], "method": "Plane-wave PAW DFT in VASP 6.6.1, in a neutral periodic cell of the ideal crystal, of fixed size, with no spin–orbit coupling. The supercells have no spin, though PBEsol tested the guest's main structures for a moment. The learned potentials PET-MAD-S 1.6 and PET-OMat-S 1.0 proposed structures and shaped the optimiser's steps, and give none of the values. r²SCAN relaxed them with quicker settings: a coarse 2×2×2 k-mesh, a smearing of 0.2 eV, a cutoff of 400 eV, and softer PAW datasets, some with fewer semicore shells. Those also gave the guest's force constants, by central differences with the host held still. Its final energies are single points at 500 eV, with the recommended or harder datasets, on a 5×5×5 mesh in the coarse mesh's density (Harris's energy), extrapolated from a smearing of 0.1 eV to none. For those each structure was given any symmetry that it had within 0.1 Å, and stretched to those datasets' lattice, which was relaxed at 800 eV. r²SCAN+rVV10, PBEsol and RPBE gave single points at those structures on the coarse mesh, stretched to each one's own lattice (for r²SCAN+rVV10 only to first order, by the pressure), and take r²SCAN's correction for the mesh and its force constants. Each relaxed its own gases and elements.", "search": "Each potential relaxed the guest from starts all over the crystal and within 2.8 Å of each vacancy, and shook the lowest forms. Forms with a neighbour of another element in the vacancy, and the guest at that neighbour's site, were also sought. r²SCAN screened the unlike low ones by single points, and relaxed the likeliest. A lower form can be missed, and the guest meets no other defect or guest. Twenty random cases were searched again, harder and from another seed but with the same potentials. They gave no lower interstitial, and one trap that was 0.04 eV lower. ", "definitions": "A solution energy is that of putting one guest atom in the crystal, in the lowest form found, and is positive where that costs energy. It's static unless it has the zero-point energies, of the guest and the gas alone. At a vacancy the guest may take the empty site or lie beside it, and the removed atom joins its own pure element (face-centred cubic Al; face-centred cubic Cu), so those energies are lower in a crystal that is poor in that element, and the sites are not for one equilibrium. A binding energy is that gained when an interstitial guest meets a vacancy that is already there. A solubility is the guests per host atom in equilibrium with 1 bar of each named gas, for an ideal gas and guests that don't meet. Above about −2 it only says how far the guest's activity must fall for the solution to be dilute, and any compound that the guest forms with the host would cap it. Values at a temperature count the guest's own harmonic vibrations and its equivalent places, but not the host's vibrations, expansion, melting or changes of phase, which can be worth a decade or two. A relaxation volume is the defect's swelling of the crystal at a fixed shape: the rise in the cell's pressure times its volume, over the bulk modulus for an even scaling of the perfect crystal. A free crystal's can differ much where the crystal is anisotropic or its atoms shift under pressure, and a small one even in sign. The strain energy is roughly what the even swelling would release, and hasn't been taken off.", "known_errors": "We found no sound measurement for this sort of guest and host, so these values are unchecked. In tests, a still finer mesh moved solution and binding energies by up to 0.07 eV (6%) in eight cases, harder datasets at 600 eV by up to 0.04 eV (1%) in six, and a self-consistent density moved five solution energies by up to 0.03 eV (1%). Seventeen metals' vacancies were within 3% of a second program's. The fine mesh's own correction can be 0.6 eV (20 to 60%), so the other methods, which borrow it, aren't wholly independent. The cell's size wasn't tested. Relaxation volumes come from the coarse mesh, and were up to 12% off for five interstitials, and probably about 20% for copper's vacancy, though one doubtful test gave 50%.", "host": {"name": "CuAl₂", "structure": "the θ phase", "space_group": "I4/mcm (140)", "r²SCAN lattice constants, Å": [5.994, 5.994, 4.793], "r²SCAN bulk modulus, under a uniform stretch with no relaxation, GPa": 113, "supercell": "96 sites, about 12 Å or more from their images", "formation energy, eV per atom": {"r²SCAN": -0.16, "r²SCAN+rVV10": -0.15, "PBEsol": -0.17, "RPBE": -0.15}, "r²SCAN mean Bader charges, e": {"Cu": -2.06, "Al": 1.03}}, "forms": {"as an interstitial": {"solution energy, eV": {"from diamond": {"static": {"r²SCAN": 1.12, "r²SCAN+rVV10": 1.15, "PBEsol": 1.37, "RPBE": 1.13}}, "from CH₄, leaving H₂": {"static": {"r²SCAN": 2.47, "r²SCAN+rVV10": 2.37, "PBEsol": 2.66, "RPBE": 2.58}, "with zero-point energies": {"r²SCAN": 1.9, "r²SCAN+rVV10": 1.81, "PBEsol": 2.11, "RPBE": 2.04}}}, "agreement": "r²SCAN, r²SCAN+rVV10, PBEsol and RPBE put the static solution energy from diamond from 1.12 to 1.37 eV, a spread of 22% of r²SCAN's value.", "log₁₀ of the solubility in this form": {"under CH₄ and H₂": {"100 °C": {"r²SCAN": -23.1, "r²SCAN+rVV10": -21.9, "PBEsol": -25.9, "RPBE": -24.9}, "400 °C": {"r²SCAN": -10.7, "r²SCAN+rVV10": -10.0, "PBEsol": -12.3, "RPBE": -11.7}, "800 °C": {"r²SCAN": -4.7, "r²SCAN+rVV10": -4.2, "PBEsol": -5.7, "RPBE": -5.3}}}, "r²SCAN's lowest form": {"form": "The guest lies 1.81 Å from the nearest site, which is one of Al.", "guest's nearest atoms' distances, Å": {"Al": [1.95, 1.95, 1.95, 1.95]}, "guest's Bader charge, e": -2.65, "guest's Bader volume, Å³": 17.8, "quanta of the guest's vibrations, meV": [61, 61, 87], "relaxation volume, Å³": 7.6, "strain energy of the fixed cell, eV": 0.01, "atoms around the guest (x y z from it, Å)": "Al 1.04 -1.04 1.28; Al -1.04 1.04 1.28; Al -1.04 -1.04 -1.28; Al 1.04 1.04 -1.28; Cu 3.05 0.00 0.00; Cu -3.05 0.00 0.00; Cu 0.00 3.05 0.00; Cu 0.00 -3.05 0.00; Al 2.11 2.11 1.25; Al -2.11 -2.11 1.25; Al 2.11 -2.11 -1.25; Al -2.11 2.11 -1.25"}}, "at the Al vacancy": {"lone vacancy's formation energy, eV": {"r²SCAN": 1.35, "r²SCAN+rVV10": 1.43, "PBEsol": 1.52, "RPBE": 1.31}, "solution energy, with the making of the vacancy, eV": {"from diamond": {"static": {"r²SCAN": 2.22, "r²SCAN+rVV10": 2.34, "PBEsol": 2.65, "RPBE": 2.18}}, "from CH₄, leaving H₂": {"static": {"r²SCAN": 3.57, "r²SCAN+rVV10": 3.56, "PBEsol": 3.94, "RPBE": 3.63}, "with zero-point energies": {"r²SCAN": 3.01, "r²SCAN+rVV10": 3.0, "PBEsol": 3.39, "RPBE": 3.09}}}, "binding energy, eV": {"static": {"r²SCAN": 0.25, "r²SCAN+rVV10": 0.24, "PBEsol": 0.24, "RPBE": 0.26}, "with zero-point energies": {"r²SCAN": 0.25, "r²SCAN+rVV10": 0.24, "PBEsol": 0.24, "RPBE": 0.26}}, "agreement": "r²SCAN, r²SCAN+rVV10, PBEsol and RPBE put the static binding energy from 0.24 to 0.26 eV, a spread of 8% of r²SCAN's value.", "log₁₀ of the vacancies per host atom that would trap half of the guests": {"100 °C": {"r²SCAN": -4.1, "r²SCAN+rVV10": -4.0, "PBEsol": -4.0, "RPBE": -4.3}, "400 °C": {"r²SCAN": -2.7, "r²SCAN+rVV10": -2.6, "PBEsol": -2.6, "RPBE": -2.7}, "800 °C": {"r²SCAN": -2.0, "r²SCAN+rVV10": -1.9, "PBEsol": -1.9, "RPBE": -2.0}}, "in r²SCAN": {"form": "The guest lies 1.6 Å from the nearest site, which is one of Al. Site with no atom of its own within 0.7 Å: Al (2.9 Å from the guest).", "guest's nearest atoms' distances, Å": {"Al": [1.92, 1.96, 1.96, 2.0]}, "guest's Bader charge, e": -2.63, "guest's Bader volume, Å³": 18.5, "quanta of the guest's vibrations, meV": [58, 60, 90], "relaxation volume, Å³": 3.9, "strain energy of the fixed cell, eV": 0.0, "atoms around the guest (x y z from it, Å)": "Al -0.99 0.99 1.31; Al -0.84 -1.20 -1.30; Al 1.20 0.84 -1.30; Al 1.12 -1.12 1.21; Cu -2.85 -0.25 0.02; Cu 0.25 2.85 0.02; Cu 0.20 -3.23 0.00; Cu 3.23 -0.20 0.00; Al -1.91 -2.31 1.26; Al 2.31 1.91 1.26; Al 2.30 -2.30 -1.21"}}, "at the Cu vacancy": {"lone vacancy's formation energy, eV": {"r²SCAN": 1.16, "r²SCAN+rVV10": 1.17, "PBEsol": 1.15, "RPBE": 1.02}, "solution energy, with the making of the vacancy, eV": {"from diamond": {"static": {"r²SCAN": 1.87, "r²SCAN+rVV10": 1.92, "PBEsol": 2.14, "RPBE": 1.85}}, "from CH₄, leaving H₂": {"static": {"r²SCAN": 3.22, "r²SCAN+rVV10": 3.14, "PBEsol": 3.44, "RPBE": 3.3}, "with zero-point energies": {"r²SCAN": 2.65, "r²SCAN+rVV10": 2.57, "PBEsol": 2.89, "RPBE": 2.75}}}, "binding energy, eV": {"static": {"r²SCAN": 0.41, "r²SCAN+rVV10": 0.41, "PBEsol": 0.38, "RPBE": 0.3}, "with zero-point energies": {"r²SCAN": 0.41, "r²SCAN+rVV10": 0.41, "PBEsol": 0.38, "RPBE": 0.3}}, "agreement": "r²SCAN, r²SCAN+rVV10, PBEsol and RPBE put the static binding energy from 0.30 to 0.41 eV, a spread of 27% of r²SCAN's value.", "log₁₀ of the vacancies per host atom that would trap half of the guests": {"100 °C": {"r²SCAN": -6.9, "r²SCAN+rVV10": -6.9, "PBEsol": -6.6, "RPBE": -5.5}, "400 °C": {"r²SCAN": -4.5, "r²SCAN+rVV10": -4.5, "PBEsol": -4.3, "RPBE": -3.7}, "800 °C": {"r²SCAN": -3.3, "r²SCAN+rVV10": -3.3, "PBEsol": -3.2, "RPBE": -2.9}}, "in r²SCAN": {"form": "The guest lies 1.53 Å from the nearest site, which is one of Al. Site with no atom of its own within 0.7 Å: Cu (2.6 Å from the guest).", "guest's nearest atoms' distances, Å": {"Al": [1.93, 1.97, 2.0, 2.11, 2.2]}, "guest's Bader charge, e": -2.95, "guest's Bader volume, Å³": 19.1, "quanta of the guest's vibrations, meV": [51, 63, 89], "relaxation volume, Å³": 0.8, "strain energy of the fixed cell, eV": 0.0, "atoms around the guest (x y z from it, Å)": "Al 0.67 0.75 -1.65; Al 0.72 -1.44 1.14; Al -1.49 0.70 1.12; Al -1.28 -1.18 -1.18; Al 1.42 1.38 0.96; Cu -0.51 2.74 -0.15; Al 1.70 -2.43 -1.39; Cu -0.43 -3.35 -0.09; Al -2.58 1.80 -1.35; Cu 2.58 -0.35 2.30; Cu -3.48 -0.32 -0.10"}}}, "run_times": ["a perfect crystal, relaxed in r²SCAN in VASP, 5 runs (1 to 6 atoms): 50 to 1,471 s each on 32 vCPUs (AMD EPYC, Intel Xeon).", "a perfect crystal, relaxed in PBEsol in VASP, 4 runs (1 to 6 atoms): 27 to 657 s each on 32 vCPUs (AMD EPYC).", "a perfect crystal, relaxed in RPBE in VASP, 4 runs (1 to 6 atoms): 27 to 984 s each on 32 vCPUs (AMD EPYC, Intel Xeon).", "a perfect crystal, relaxed in r²SCAN+rVV10 in VASP, 4 runs (1 to 6 atoms): 52 to 1,586 s each on 32 vCPUs (AMD EPYC, Intel Xeon).", "a reference gas, relaxed in r²SCAN in VASP, with its vibrations, 2 runs (2 to 5 atoms): 197 to 443 s each on 16 vCPUs (AMD EPYC).", "a reference gas, relaxed in PBEsol in VASP, with its vibrations, 2 runs (2 to 5 atoms): 195 to 223 s each on 16 vCPUs (AMD EPYC).", "a reference gas, relaxed in RPBE in VASP, with its vibrations, 2 runs (2 to 5 atoms): 90 to 269 s each on 16 vCPUs (AMD EPYC, Intel Xeon).", "a reference gas, relaxed in r²SCAN+rVV10 in VASP, with its vibrations, 2 runs (2 to 5 atoms): 550 to 2,214 s each on 16 vCPUs (AMD EPYC).", "single points in r²SCAN and r²SCAN+rVV10 in VASP, with Bader charges by critic2, and r²SCAN's levels on the fine mesh, 8 runs (95 to 97 atoms): 1,627 to 7,042 s each on 32 vCPUs (AMD EPYC, Intel Xeon).", "a PBEsol single point in VASP, on the coarse mesh, 8 runs (95 to 97 atoms): 291 to 750 s each on 16 vCPUs (AMD EPYC, Intel Xeon).", "a RPBE single point in VASP, on the coarse mesh, 8 runs (95 to 97 atoms): 424 to 661 s each on 16 vCPUs (AMD EPYC, Intel Xeon).", "a search for forms and paths with the learned potential PET-MAD-S 1.6, which only proposes structures (97 atoms): 885 s on 8 vCPUs (Intel Xeon).", "a search for forms and paths with the learned potential PET-OMat-S 1.0, which only proposes structures (97 atoms): 645 s on 8 vCPUs (Intel Xeon).", "the choice of the next runs, with any further paths from the learned potential PET-MAD-S 1.6, 10 runs: 2 to 35 s each on 4 vCPUs (AMD EPYC).", "a r²SCAN single point in VASP, to screen a proposed structure, 35 runs (95 to 97 atoms): 278 to 797 s each on 16 vCPUs (AMD EPYC, Intel Xeon).", "a r²SCAN relaxation in VASP, with the guest's force constants, 4 runs (96 to 97 atoms): 1,112 to 2,858 s each on 32 vCPUs (AMD EPYC, Intel Xeon).", "a r²SCAN search for a saddle in VASP, with the guest's force constants and a descent to its ends, 5 runs (97 atoms): 897 to 8,638 s each on 32 vCPUs (AMD EPYC, Intel Xeon).", "a r²SCAN search for a saddle in VASP, from an elastic band, with the guest's force constants and a descent to its ends (97 atoms): 3,502 s on 32 vCPUs (AMD EPYC).", "PBEsol single points in VASP, with and without spin, 4 runs (96 to 97 atoms): 843 to 1,304 s each on 16 vCPUs (AMD EPYC).", "a search for single sites' forms with the learned potential PET-MAD-S 1.6, which only proposes structures, 2 runs (95 atoms): 163 to 310 s each on 4 vCPUs (AMD EPYC).", "a search for single sites' forms with the learned potential PET-OMat-S 1.0, which only proposes structures, 2 runs (95 atoms): 153 to 224 s each on 4 vCPUs (AMD EPYC).", "a r²SCAN relaxation in VASP, 2 runs (95 atoms): 719 to 794 s each on 32 vCPUs (AMD EPYC, Intel Xeon).", "a search for the guest's forms at a vacancy with the learned potential PET-MAD-S 1.6, which only proposes structures, 4 runs (96 atoms): 152 to 207 s each on 8 vCPUs (AMD EPYC, Intel Xeon).", "a search for the guest's forms at a vacancy with the learned potential PET-OMat-S 1.0, which only proposes structures, 2 runs (96 atoms): 119 to 150 s each on 8 vCPUs (AMD EPYC)."]}